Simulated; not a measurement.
{"title": "Ordered monolayers of R–SH (R = butyl) on bare Au(111)", "method": "Plane-wave PAW DFT in VASP 6.6.1, at 0 K with no vibrations. rev-vdW-DF2 relaxed the structures, and r²SCAN+rVV10, optB88-vdW and BEEF-vdW are single points on those. The three vdW-DFs use VASP's recommended PAW datasets at 500 eV, and r²SCAN+rVV10 harder ones at 600 eV. The single points have real-space projectors, a dipole correction and on a metal a finer mesh of k-points than the relaxations. Smearing is Gaussian, of 0.15 eV on a metal and otherwise 0.03, and energies are extrapolated to none. At each density, rigid molecules with extended chains were packed from random starts, the learned potential PET-MAD-S with D3 relaxed and varied the best of those, and DFT relaxed the lowest few. The free molecule is the lowest of up to four conformers, with its chain extended. Where a layer seemed to lie too high it had a further start, which was built from a like layer with another tail or on a like face, or came from a longer search on the potential.", "known_errors": "This kind of calculation missed our marks against measured monolayers, each of which was compared at its measured density, or else at the one with the lowest energy per molecule. For 33 layers the change of work function was off by 0.5 to 0.6 eV (69 to 87%, by the functional), mostly too negative, which is about as poor as guessing one value. Only 8 of those were measured from a clean face, and there rev-vdW-DF2 was off by 0.4 eV (56%). The tilts of 22 were off by 23° (109%), mostly too large. The thicknesses of 13 were off by 18%, and the densities of 18 by 19%, both mostly too small. The energies are unchecked. A second, harder search of 55 random layers found a packing over 0.1 eV lower for 3 of them, by up to 0.3 eV (16%). It moved their changes of work function, which depend strongly on the packing, by about 0.14 eV (12%) on average, and by up to 1.6 eV. Finer k-points moved 16 layers' energies by at most 0.02 eV (0.3% on average). The layer is a perfect crystal with at most three molecules in its cell, on a flat face. So small a cell can space the heads unevenly, which overstates a layer's crowding. A real layer has disordered chains, domains and pinholes, and may rebuild the face, as thiolates do on Cu, Ag and Au by binding adatoms. The search started from the stated form of the head, with acidic protons free to move, so another form may be lower. No barrier to forming the layer, or to its falling apart, was calculated. The energies leave out the entropy that a gas loses on binding, and any solvent, so they don't by themselves say which density forms. ", "face": {"name": "bare Au(111)", "made": "The slab was cut from the bulk crystal, with 4 atomic layers. The lowest 2 are held at the bulk's places. It keeps the lattice constants of r²SCAN+rVV10, and was relaxed again in each layer's own cell.", "caveat": "The slab lacks the real face's herringbone reconstruction."}, "molecule": {"formula": "C₄H₁₀S", "smiles": "SCCCC", "R": "butyl"}, "equation": "R–SH → RS* + ½ H₂", "notation": "* marks what is on the face, and a negative energy is downhill from the clean face and the gas. A tilt is from the face's normal, and the thickness runs from the clean face's highest atom to each molecule's highest, both other than H, and is averaged over the cell's molecules. The change of work function is that of the vacuum level over the face, against that under the slab.", "layers": [{"molecules_per_nm²": 5.49, "area_per_molecule_Å²": 18.2, "molecules_in_the_cell": 2, "k_points": "6×9", "energy_of_the_equation_per_molecule_eV": {"rev-vdW-DF2": -0.68, "r²SCAN+rVV10": -0.73, "optB88-vdW": -0.78, "BEEF-vdW": -0.12}, "energy_per_area_in_rev-vdW-DF2_eV_per_nm²": -3.7, "change_of_work_function_eV": {"rev-vdW-DF2": -1.15, "r²SCAN+rVV10": -1.0, "optB88-vdW": -1.06, "BEEF-vdW": -0.89}, "work_function_of_the_clean_slab_eV": {"rev-vdW-DF2": 5.48, "r²SCAN+rVV10": 5.28, "optB88-vdW": 5.49, "BEEF-vdW": 5.37}, "tilt_of_each_tail_degrees": [18, 23], "thickness_Å": 6.8, "gauche_bonds_within_the_cell's_tails": 0, "each_molecule's_bonds_to_the_face_Å": ["S–Au 2.48, S–Au 2.48", "S–Au 2.37"], "packings_relaxed_with_the_potential": 80, "DFT's_other_packings_above_it_eV_per_molecule": [0.01, 0.07, 0.2]}, {"molecules_per_nm²": 4.58, "area_per_molecule_Å²": 21.8, "molecules_in_the_cell": 1, "k_points": "9×9", "energy_of_the_equation_per_molecule_eV": {"rev-vdW-DF2": -0.84, "r²SCAN+rVV10": -0.9, "optB88-vdW": -0.93, "BEEF-vdW": -0.31}, "energy_per_area_in_rev-vdW-DF2_eV_per_nm²": -3.8, "change_of_work_function_eV": {"rev-vdW-DF2": -1.49, "r²SCAN+rVV10": -1.4, "optB88-vdW": -1.43, "BEEF-vdW": -1.26}, "work_function_of_the_clean_slab_eV": {"rev-vdW-DF2": 5.44, "r²SCAN+rVV10": 5.25, "optB88-vdW": 5.46, "BEEF-vdW": 5.34}, "tilt_of_each_tail_degrees": [40], "thickness_Å": 6.0, "gauche_bonds_within_the_cell's_tails": 0, "each_molecule's_bonds_to_the_face_Å": ["S–Au 2.47, S–Au 2.48"], "packings_relaxed_with_the_potential": 52, "DFT's_other_packings_above_it_eV_per_molecule": [0.01, 0.08]}, {"molecules_per_nm²": 3.92, "area_per_molecule_Å²": 25.5, "molecules_in_the_cell": 2, "k_points": "4×9", "energy_of_the_equation_per_molecule_eV": {"rev-vdW-DF2": -0.84, "r²SCAN+rVV10": -0.9, "optB88-vdW": -0.91, "BEEF-vdW": -0.33}, "energy_per_area_in_rev-vdW-DF2_eV_per_nm²": -3.3, "change_of_work_function_eV": {"rev-vdW-DF2": -1.34, "r²SCAN+rVV10": -1.25, "optB88-vdW": -1.27, "BEEF-vdW": -1.12}, "work_function_of_the_clean_slab_eV": {"rev-vdW-DF2": 5.49, "r²SCAN+rVV10": 5.3, "optB88-vdW": 5.51, "BEEF-vdW": 5.39}, "tilt_of_each_tail_degrees": [37, 53], "thickness_Å": 5.7, "gauche_bonds_within_the_cell's_tails": 0, "each_molecule's_bonds_to_the_face_Å": ["S–Au 2.46, S–Au 2.51", "S–Au 2.48, S–Au 2.48"], "packings_relaxed_with_the_potential": 75, "DFT's_other_packings_above_it_eV_per_molecule": [0.2]}], "between_the_densities": {"molecules_per_nm²_with_the_lowest_energy_per_molecule": {"rev-vdW-DF2": 4.58, "r²SCAN+rVV10": 3.92, "optB88-vdW": 4.58, "BEEF-vdW": 3.92}, "one_density_is_within_0.05_eV_of_the_lowest_in_every_method": true, "energy_of_each_added_molecule_eV": {"from 3.92 to 4.58 per nm²": {"rev-vdW-DF2": -0.8, "r²SCAN+rVV10": -0.9, "optB88-vdW": -1.1, "BEEF-vdW": -0.2}, "from 4.58 to 5.49 per nm²": {"rev-vdW-DF2": 0.1, "r²SCAN+rVV10": 0.1, "optB88-vdW": 0.0, "BEEF-vdW": 0.8}}, "note": "An added molecule's energy is a small difference between two layers, which magnifies their errors several times."}, "structure_of_one_layer": {"molecules_per_nm²": 4.58, "cell_Å": [[-0.0, 5.022, 0.0], [-4.349, -2.511, 0.0], [0.0, 0.0, 36.0]], "atoms_Å": ["Au -2.90 1.67 1.00 held", "Au -1.45 0.84 3.37 held", "Au 0.05 0.02 5.77", "Au -2.97 1.77 8.27", "Au -1.45 -0.84 1.00 held", "Au 0.00 3.35 3.37 held", "Au -2.95 0.02 5.77", "Au -1.45 -0.81 7.98", "Au 0.00 1.67 1.00 held", "Au -2.90 -1.67 3.37 held", "Au -1.45 2.48 5.73", "Au 0.07 1.77 8.27", "S -5.79 -1.03 10.20", "C -5.82 0.50 11.23", "C -6.93 0.43 12.27", "C -6.95 1.68 13.15", "C -8.07 1.65 14.19", "H -5.95 1.37 10.57", "H -4.82 0.58 11.69", "H -7.90 0.32 11.76", "H -6.80 -0.46 12.91", "H -5.97 1.79 13.66", "H -7.05 2.56 12.50", "H -9.05 1.57 13.70", "H -8.07 2.57 14.80", "H -7.96 0.79 14.87"]}, "run_times": ["rev-vdW-DF2 relaxation of a molecule in VASP, with the learned potential PET-MAD-S choosing the steps, 2 runs (15 atoms): 190 to 277 s each on 32 vCPUs (AMD EPYC).", "single points of a molecule in VASP, in rev-vdW-DF2, optB88-vdW, BEEF-vdW (15 atoms): 207 s on 32 vCPUs (Intel Xeon).", "single points of a molecule in VASP, in r²SCAN+rVV10 (15 atoms): 176 s on 32 vCPUs (Intel Xeon).", "rev-vdW-DF2 relaxation of a molecule in VASP, with the learned potential PET-MAD-S choosing the steps (2 atoms): 160 s on 8 vCPUs (AMD EPYC).", "single points of a molecule in VASP, in rev-vdW-DF2, optB88-vdW, BEEF-vdW (2 atoms): 206 s on 8 vCPUs (AMD EPYC).", "single points of a molecule in VASP, in r²SCAN+rVV10 (2 atoms): 183 s on 8 vCPUs (AMD EPYC).", "search over packings with the learned potential PET-MAD-S and D3, 2 runs (48 to 56 atoms): 233 to 364 s each on 32 vCPUs (AMD EPYC, Intel Xeon).", "rev-vdW-DF2 relaxation in VASP, with the learned potential PET-MAD-S choosing the steps, 15 runs (12 to 48 atoms): 456 to 5,836 s each on 16 vCPUs (AMD EPYC).", "single points in VASP, in rev-vdW-DF2, optB88-vdW, BEEF-vdW, 6 runs (12 to 48 atoms): 1,306 to 2,418 s each on 16 vCPUs (AMD EPYC).", "single points in VASP, in r²SCAN+rVV10, 6 runs (12 to 56 atoms): 898 to 4,168 s each on 32 vCPUs (AMD EPYC, Intel Xeon).", "single points in VASP, in rev-vdW-DF2, with spin, 2 runs (26 to 48 atoms): 548 to 779 s each on 16 vCPUs (AMD EPYC).", "search over packings with the learned potential PET-MAD-S and D3 (26 atoms): 98 s on 16 vCPUs (Intel Xeon).", "rev-vdW-DF2 relaxation in VASP, with the learned potential PET-MAD-S choosing the steps, 3 runs (56 atoms): 1,635 to 3,671 s each on 32 vCPUs (AMD EPYC, Intel Xeon).", "single points in VASP, in rev-vdW-DF2, optB88-vdW, BEEF-vdW, 2 runs (56 atoms): 1,134 to 1,209 s each on 32 vCPUs (AMD EPYC).", "single points in VASP, in rev-vdW-DF2, with spin (56 atoms): 592 s on 32 vCPUs (AMD EPYC)."]}